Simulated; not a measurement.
{"material": "Ia-3 La₂O₃(110) on F-43m GaP(110)", "family": "junctions of semiconductors and insulators", "design": {"substrate": "GaP", "film": "La2O3 Ia-3", "fit": 1}, "method": "One abrupt interface between two stoichiometric slabs in vacuum, at 0 K, with the film strained to the substrate. Indices are on the axes of each space group's standard setting. Each crystal was relaxed beforehand in r²SCAN+rVV10 in VASP. The learned potential PET-MAD ranked its faces and endings, and with D3 chose the arrangement, and but for magnetic metals and some other magnets set the film's thinning and inner displacements and each slab's far face, which DFT holds as they are. r²SCAN+rVV10 in our DFT code (PAW, 480 eV, dipole correction) relaxed up to 6 Å on each side of the interface, and the same atoms of each slab alone, for up to three pairs of endings. The values are those of the pair with the highest work of separation less the cost of its two cuts, which is the potential's less what the bare slabs gain in DFT. Band edges are those of the unstrained bulk crystals in HSE06, plus any spin–orbit shift from r²SCAN in VASP, lined up by the atoms' potentials in each slab's middle, and followed to the interface along any field there.", "check_against_measurements": {"summary": "The valence offsets were compared with published measurements on 103 pairs, whatever face was measured, and the conduction offsets on 40, many of them derived from measured gaps. They were 0.91 and 0.93 eV off (root mean square). Half of the valence offsets were within 0.38 eV, but 19 missed by over 1 eV, and the worst by 3.9 eV. Sorted afterwards, those with a face that is said to be made neutral by a partly filled plane, or with a warning of a field, did no better than predicting no change, and those with a gap of over 6 eV were about 1.2 eV off. The work and the dipole are unchecked. About a fifth of the library was added after this comparison: most of its magnets, ordered alloys and semimetals, every crystal of over 24 atoms, and those with Pr, Nd or a noble gas.", "properties": {"valence offset": {"bar": "missed, with a mean error in a change of 0.92 eV, against a bar of 0.35 and 1.76 for predicting no change", "least_change_taken_as_resolved": "0.95 eV"}, "conduction offset": {"bar": "missed, with a mean error in a change of 0.70 eV, against a bar of 0.35 and 1.42 for predicting no change", "least_change_taken_as_resolved": "0.95 eV"}}}, "known_limit": "Our DFT code often warns that a k-mesh, which is shifted off Γ, lacks the crystal's symmetry. For 107 bulk crystals with that warning, the HSE06 gaps were within 0.1 eV of VASP's. Its effect on the slabs is untested.", "warnings": ["Only those faces of La₂O₃ that have small cells were tried, so it may have one of lower energy.", "Nothing tests how far the two crystals would react in time, or whether this interface could be grown. Other faces, endings or oxygen contents can give very different values."], "substrate": {"formula": "GaP", "space_group": "F-43m", "lattice_lengths_A": [5.434, 5.434, 5.434], "face": "(110)", "cells_in_the_ending": 1, "outer_planes_before_relaxing": "GaP, GaP at 1.9 Å", "on_the_relaxed_bare_face": "each element's outermost atom lies at a depth of 0.0 Å for P and 0.6 Å for Ga", "hse06_gap_eV": 2.21, "r2scan_rvv10_gap_without_spin_orbit_coupling_eV": 1.79, "spin_orbit_coupling_included": true, "bare_ionisation_energy_eV": 5.75, "bare_electron_affinity_eV": 3.53}, "film": {"formula": "La2O3", "space_group": "Ia-3", "lattice_lengths_A": [11.335, 11.335, 11.335], "face": "(110)", "cells_in_the_ending": 1, "outer_planes_before_relaxing": "La₃O₄, LaO₂ at 0.4 Å, LaO₃ at 2.0 Å, La₃O₃ at 2.4 Å", "on_the_relaxed_bare_face": "each element's outermost atom lies at a depth of 0.0 Å for La and 0.1 Å for O", "note": "The lattice lengths are the unstrained crystal's, and the bare levels the strained film's.", "hse06_gap_eV": 4.91, "r2scan_rvv10_gap_without_spin_orbit_coupling_eV": 3.78, "spin_orbit_coupling_included": true, "bare_ionisation_energy_eV": 4.98, "bare_electron_affinity_eV": 0.07}, "fit": "1 cell of La₂O₃(110) on 4 of GaP(110), with [1-11] along [1-1-1], in 83.5 Å² and 180 atoms; the film is strained by −4.1% and −4.1% in the plane and +4.6% along its normal", "values": {"valence_offset_eV": -2.54, "conduction_offset_eV": 0.16, "work_of_separation_J_per_m2": 1.41, "shortest_distance_across_A": 1.91, "interface_dipole_eV": -3.3, "alignment": "straddling (type I), with the lower conduction edge in GaP and the higher valence edge in GaP"}, "standard_errors": {"work_of_separation_J_per_m2": 0.03, "valence_offset_eV": 0.2, "conduction_offset_eV": 0.2, "interface_dipole_eV": 0.27, "shortest_distance_across_A": 0.01}, "definitions": {"valence_offset_eV": "The film's valence edge less the substrate's.", "conduction_offset_eV": "The film's conduction edge less the substrate's.", "work_of_separation_J_per_m2": "The energy to part the interface into two relaxed slabs, with the film still strained.", "shortest_distance_across_A": "The shortest distance between an atom of the substrate and one of the film.", "interface_dipole_eV": "How far joining raises the film's levels against the substrate's, from where a common vacuum level puts them.", "standard_errors": "Rough allowances for tied endings, a field in a slab, charge in r²SCAN's bands or a semimetal's gap on the k-mesh. They aren't statistical, and leave out the method's own error."}, "search": ["the learned potential PET-MAD, with D3's dispersion, relaxed 32 placings of 2 pairs of endings, and has a work of separation of 1.37 J/m² for this one", "GaP ends, before relaxing and in one cell of its face, in GaP, GaP at 1.9 Å", "La₂O₃ ends, before relaxing and in one cell of its face, in La₃O₄, LaO₂ at 0.4 Å, LaO₃ at 2.0 Å, La₃O₃ at 2.4 Å"], "other_endings": ["in the same DFT with La₂O₃ ending in LaO₃, La₃O₃ at 0.4 Å, La₃O₄ at 2.2 Å, LaO₂ at 2.5 Å, which ranks 0.05 J/m² behind: valence offset −2.14 eV, conduction offset +0.56 eV, dipole −2.76 eV and work of separation 1.35 J/m², with a bare ionisation energy of 5.13 eV for La₂O₃ and O–Ga nearest across (its joined cell's furthest atom, of Ga, moved 0.63 Å)", "another pair of endings ties with the first, in this ranking or in the potential's alone, so its values could have come first"], "bonding": "shortest distance across 1.91 Å (O–Ga, the film's atom first); contacts within 1.17 times their covalent radii and 0.7 Å of both atoms' shortest: O–Ga 4.8 per nm² at 1.91–1.96 Å, La–P 4.8 per nm² at 2.89–2.99 Å", "structure": {"cell_A": [[7.685, 5.434, 0.0], [-7.685, 5.434, 0.0], [0.0, 0.0, 51.84]], "symbols": "Ga P Ga P Ga P Ga P Ga P Ga P Ga P Ga P Ga P Ga P Ga P Ga P Ga P Ga P Ga P Ga P Ga P Ga P Ga P Ga P Ga P Ga P Ga P Ga P Ga P Ga P Ga P Ga P Ga P Ga P Ga P Ga P Ga P Ga P Ga P Ga P Ga P Ga P Ga P Ga P O La O O La La O O La O La O O O La La O O O La O La O O La La O O La O La O O O La La O O O La O La O O La La O O La O La O O O La La O O O La O La O O La La O O La O La O O O La La O O O La O La O O La La O O La O La O O O La La O O O La", "substrate_atoms": 80, "positions_from_the_learned_potential_A": [[-1.93, 7.77, 7.32], [-3.85, 6.64, 6.72], [-3.84, 5.44, 8.77], [5.76, 4.08, 8.85], [-1.92, 8.14, 10.78], [-3.84, 6.77, 10.75], [-3.84, 5.43, 12.68], [-1.92, 9.51, 12.68], [-1.92, 8.15, 14.6], [-3.84, 6.79, 14.6], [-3.84, 5.43, 16.52], [-1.92, 9.51, 16.52], [-1.92, 8.15, 18.45], [-3.84, 6.79, 18.45], [-3.83, 5.45, 20.4], [5.76, 4.07, 20.35], [-1.95, 8.21, 22.29], [-3.82, 6.76, 22.41], [-3.85, 5.1, 24.21], [5.71, 4.12, 24.21], [1.92, 2.34, 7.32], [-0.01, 1.2, 6.72], [-0.0, 0.0, 8.77], [1.92, 4.08, 8.85], [1.92, 2.7, 10.78], [-0.0, 1.34, 10.75], [0.0, 0.0, 12.68], [1.92, 4.08, 12.68], [1.92, 2.72, 14.6], [-0.0, 1.36, 14.6], [0.0, 0.0, 16.52], [1.92, 4.08, 16.52], [1.92, 2.72, 18.45], [-0.0, 1.36, 18.45], [7.68, 5.44, 20.37], [1.92, 4.08, 20.34], [1.95, 2.69, 22.21], [0.02, 1.35, 22.31], [0.0, 10.72, 24.17], [1.96, 4.02, 24.1], [1.92, 7.77, 7.32], [-0.01, 6.64, 6.72], [-0.0, 5.44, 8.77], [-5.77, 4.08, 8.85], [1.92, 8.14, 10.78], [-0.0, 6.77, 10.75], [0.0, 5.43, 12.68], [1.92, 9.51, 12.68], [1.92, 8.15, 14.6], [-0.0, 6.79, 14.6], [0.0, 5.43, 16.52], [1.92, 9.51, 16.52], [1.92, 8.15, 18.45], [-0.0, 6.79, 18.45], [-0.01, 5.45, 20.38], [-5.76, 4.1, 20.32], [1.9, 8.16, 22.19], [-0.03, 6.82, 22.32], [0.07, 5.27, 24.12], [1.87, 9.38, 24.14], [-1.93, 2.34, 7.32], [3.84, 6.64, 6.72], [3.84, 5.44, 8.77], [-1.92, 4.08, 8.85], [-1.92, 2.7, 10.78], [3.84, 6.77, 10.75], [3.84, 5.43, 12.68], [-1.92, 4.08, 12.68], [-1.92, 2.72, 14.6], [3.84, 6.79, 14.6], [3.84, 5.43, 16.52], [-1.92, 4.08, 16.52], [-1.92, 2.72, 18.45], [3.84, 6.79, 18.45], [3.85, 5.44, 20.37], [-1.92, 4.09, 20.34], [-1.89, 2.72, 22.23], [3.84, 6.84, 22.26], [3.78, 5.4, 24.11], [-1.85, 3.98, 24.18], [1.85, 6.09, 45.1], [-3.65, 5.0, 45.12], [-1.86, 6.46, 45.05], [5.59, 5.7, 44.92], [-0.03, 4.8, 44.84], [-0.03, 10.39, 44.85], [2.02, 9.38, 44.93], [1.65, 3.15, 44.61], [3.56, 4.7, 44.63], [-2.09, 3.55, 44.52], [1.76, 7.59, 43.31], [0.1, 0.84, 43.01], [-3.99, 5.84, 43.0], [-0.29, 8.91, 43.11], [-1.94, 7.24, 42.85], [-2.02, 1.86, 42.91], [4.05, 3.41, 42.69], [0.09, 5.84, 42.75], [3.59, 6.24, 42.76], [2.02, 2.12, 42.55], [-1.98, 3.43, 41.07], [0.09, 10.15, 41.04], [2.01, 8.59, 41.04], [1.72, 3.67, 40.8], [3.76, 4.84, 40.77], [-3.9, 4.8, 40.79], [5.84, 5.95, 40.74], [-2.13, 6.44, 40.55], [-0.22, 4.9, 40.51], [-5.85, 6.15, 40.47], [-2.14, 2.09, 38.97], [3.95, 3.35, 38.84], [-0.19, 9.24, 38.83], [3.5, 6.22, 38.82], [1.87, 7.89, 38.7], [1.87, 2.33, 38.69], [0.23, 6.22, 38.57], [-3.77, 3.8, 38.56], [-0.23, 3.35, 38.54], [-1.82, 7.54, 38.42], [-5.82, 6.19, 36.89], [3.94, 4.9, 36.88], [5.86, 6.45, 36.82], [-2.11, 5.97, 36.66], [-0.06, 10.25, 36.6], [-0.06, 4.83, 36.6], [2.0, 3.67, 36.55], [1.72, 8.61, 36.38], [-4.05, 4.73, 36.32], [-1.98, 8.88, 36.3], [1.7, 2.1, 34.78], [0.11, 6.29, 34.65], [3.66, 5.83, 34.63], [-0.35, 3.41, 34.63], [-1.98, 1.74, 34.5], [-1.99, 7.31, 34.5], [-3.61, 3.41, 34.38], [0.07, 0.4, 34.37], [-4.07, 6.28, 34.36], [2.02, 7.54, 34.23], [-1.98, 8.88, 32.7], [0.1, 4.75, 32.69], [2.01, 3.18, 32.63], [1.73, 9.1, 32.46], [-3.9, 4.81, 32.41], [3.79, 4.82, 32.41], [-1.85, 5.97, 32.35], [5.56, 6.45, 32.18], [-0.21, 10.32, 32.13], [1.87, 6.19, 32.11], [-2.11, 7.51, 30.55], [-3.72, 3.37, 30.46], [-0.19, 3.83, 30.43], [-4.17, 6.23, 30.43], [1.86, 2.44, 30.34], [1.88, 7.76, 30.33], [0.22, 0.8, 30.26], [3.91, 3.81, 30.2], [-0.2, 8.8, 30.19], [-1.8, 2.11, 30.08], [1.86, 6.16, 28.52], [-3.69, 4.91, 28.48], [-1.79, 6.32, 28.47], [5.6, 5.98, 28.25], [-0.05, 4.78, 28.16], [-0.01, 10.24, 28.27], [2.07, 9.14, 28.22], [1.47, 2.95, 28.01], [3.66, 4.71, 28.03], [-1.99, 3.38, 27.91], [1.73, 7.58, 26.5], [0.06, 0.72, 25.93], [-3.91, 5.7, 26.04], [-0.33, 8.52, 26.93], [-1.9, 7.2, 26.07], [-1.96, 1.82, 26.22], [4.01, 2.88, 26.89], [0.15, 5.91, 25.93], [3.68, 6.26, 25.84], [2.12, 1.92, 26.06]], "relaxed_positions_A": [[-1.93, 7.77, 7.32], [-3.85, 6.64, 6.72], [-3.84, 5.44, 8.77], [5.76, 4.08, 8.85], [-1.92, 8.14, 10.78], [-3.84, 6.77, 10.75], [-3.84, 5.43, 12.68], [-1.92, 9.51, 12.68], [-1.92, 8.15, 14.6], [-3.84, 6.79, 14.6], [-3.84, 5.43, 16.52], [-1.92, 9.51, 16.52], [-1.92, 8.15, 18.45], [-3.84, 6.79, 18.45], [-3.83, 5.45, 20.4], [5.76, 4.07, 20.35], [-1.94, 8.2, 22.29], [-3.82, 6.75, 22.39], [-3.85, 5.11, 24.19], [5.72, 4.1, 24.21], [1.92, 2.34, 7.32], [-0.01, 1.2, 6.72], [-0.0, 0.0, 8.77], [1.92, 4.08, 8.85], [1.92, 2.7, 10.78], [-0.0, 1.34, 10.75], [0.0, 0.0, 12.68], [1.92, 4.08, 12.68], [1.92, 2.72, 14.6], [0.0, 1.36, 14.6], [0.0, 0.0, 16.52], [1.92, 4.08, 16.52], [1.92, 2.72, 18.45], [0.0, 1.36, 18.45], [7.68, 5.43, 20.38], [1.92, 4.08, 20.34], [1.95, 2.68, 22.21], [0.02, 1.35, 22.32], [0.0, 10.72, 24.18], [1.96, 4.0, 24.11], [1.92, 7.77, 7.32], [-0.01, 6.64, 6.72], [-0.0, 5.44, 8.77], [-5.77, 4.08, 8.85], [1.92, 8.14, 10.78], [-0.0, 6.77, 10.75], [0.0, 5.43, 12.68], [1.92, 9.51, 12.68], [1.92, 8.15, 14.6], [0.0, 6.79, 14.6], [0.0, 5.43, 16.52], [1.92, 9.51, 16.52], [1.92, 8.15, 18.45], [0.0, 6.79, 18.45], [-0.01, 5.44, 20.39], [-5.76, 4.1, 20.33], [1.9, 8.15, 22.2], [-0.02, 6.8, 22.33], [0.07, 5.26, 24.13], [1.88, 9.37, 24.15], [-1.93, 2.34, 7.32], [3.84, 6.64, 6.72], [3.84, 5.44, 8.77], [-1.92, 4.08, 8.85], [-1.92, 2.7, 10.78], [3.84, 6.77, 10.75], [3.84, 5.43, 12.68], [-1.92, 4.08, 12.68], [-1.92, 2.72, 14.6], [3.84, 6.79, 14.6], [3.84, 5.43, 16.52], [-1.92, 4.08, 16.52], [-1.92, 2.72, 18.45], [3.84, 6.79, 18.45], [3.85, 5.44, 20.37], [-1.92, 4.08, 20.34], [-1.9, 2.71, 22.23], [3.84, 6.83, 22.27], [3.79, 5.39, 24.13], [-1.85, 3.97, 24.18], [1.84, 6.11, 45.15], [-3.65, 5.03, 45.17], [-1.86, 6.48, 45.1], [5.59, 5.73, 44.97], [-0.03, 4.83, 44.89], [-0.04, 10.41, 44.89], [2.02, 9.4, 44.98], [1.65, 3.17, 44.65], [3.56, 4.72, 44.68], [-2.1, 3.57, 44.57], [1.76, 7.61, 43.36], [0.09, 0.86, 43.05], [-3.99, 5.86, 43.04], [-0.3, 8.93, 43.16], [-1.95, 7.26, 42.89], [-2.03, 1.89, 42.96], [4.05, 3.44, 42.74], [0.08, 5.87, 42.8], [3.59, 6.27, 42.81], [2.02, 2.14, 42.6], [-1.98, 3.45, 41.12], [0.09, 10.17, 41.08], [2.01, 8.61, 41.08], [1.72, 3.69, 40.85], [3.76, 4.87, 40.82], [-3.9, 4.82, 40.84], [5.83, 5.98, 40.79], [-2.13, 6.47, 40.59], [-0.22, 4.92, 40.55], [-5.85, 6.17, 40.51], [-2.14, 2.12, 39.01], [3.95, 3.37, 38.89], [-0.19, 9.26, 38.87], [3.5, 6.24, 38.86], [1.86, 7.92, 38.74], [1.86, 2.36, 38.74], [0.23, 6.25, 38.62], [-3.77, 3.82, 38.61], [-0.23, 3.38, 38.59], [-1.82, 7.56, 38.47], [-5.82, 6.21, 36.94], [3.93, 4.92, 36.92], [5.86, 6.47, 36.86], [-2.12, 5.99, 36.7], [-0.06, 10.28, 36.65], [-0.06, 4.85, 36.65], [1.99, 3.7, 36.59], [1.71, 8.64, 36.43], [-4.05, 4.76, 36.37], [-1.98, 8.9, 36.35], [1.7, 2.13, 34.83], [0.1, 6.31, 34.69], [3.65, 5.85, 34.68], [-0.35, 3.44, 34.67], [-1.98, 1.76, 34.55], [-1.99, 7.33, 34.55], [-3.62, 3.43, 34.43], [0.07, 0.42, 34.42], [-4.07, 6.3, 34.4], [2.02, 7.56, 34.28], [-1.99, 8.9, 32.75], [0.09, 4.77, 32.73], [2.01, 3.21, 32.67], [1.73, 9.13, 32.51], [-3.9, 4.84, 32.46], [3.78, 4.84, 32.45], [-1.85, 5.99, 32.4], [5.56, 6.47, 32.23], [-0.21, 10.35, 32.18], [1.86, 6.21, 32.16], [-2.13, 7.54, 30.58], [-3.72, 3.39, 30.49], [-0.2, 3.85, 30.47], [-4.18, 6.26, 30.46], [1.85, 2.48, 30.38], [1.88, 7.79, 30.36], [0.21, 0.82, 30.29], [3.91, 3.85, 30.24], [-0.2, 8.83, 30.22], [-1.8, 2.13, 30.1], [1.87, 6.18, 28.55], [-3.68, 4.94, 28.51], [-1.78, 6.33, 28.53], [5.59, 6.0, 28.27], [-0.05, 4.8, 28.2], [-0.01, 10.26, 28.29], [2.07, 9.16, 28.24], [1.46, 2.97, 28.03], [3.66, 4.72, 28.03], [-1.99, 3.4, 27.93], [1.72, 7.58, 26.52], [0.04, 0.72, 25.93], [-3.9, 5.71, 26.02], [-0.33, 8.52, 26.96], [-1.9, 7.2, 26.07], [-1.97, 1.83, 26.24], [4.02, 2.85, 26.95], [0.15, 5.9, 25.94], [3.69, 6.25, 25.86], [2.11, 1.9, 26.1]], "largest_force_eV_per_A": 0.05}, "notes_on_the_results": {"warnings": ["In the slab of La₂O₃, the elements' potentials have shifted from the bulk's by amounts that differ by 0.27 eV, and their mean places its edges."]}, "run_times": ["structure search with the learned potential PET-MAD and D3 (180 atoms): 469 s on 16 vCPUs (Intel Xeon).", "r²SCAN+rVV10 potentials and edges of a bulk crystal in our DFT code, 2 runs (2 to 40 atoms): 3 to 14 s each on 16 vCPUs (AMD EPYC).", "HSE06 band edges of a bulk crystal in our DFT code (2 atoms): 8 s on 16 vCPUs (Intel Xeon).", "HSE06 band edges of a bulk crystal in our DFT code (40 atoms): 18 s on 60 vCPUs (AMD EPYC).", "r²SCAN+rVV10 relaxation of a slab in our DFT code, 5 runs (80 to 180 atoms): 36 to 991 s each on 16 vCPUs (AMD EPYC).", "r²SCAN+rVV10 single point of a slab in our DFT code, 2 runs (180 atoms): 375 to 401 s each on 60 vCPUs (Intel Xeon).", "r²SCAN+rVV10 single point of a slab in our DFT code, 3 runs (80 to 100 atoms): 88 to 206 s each on 16 vCPUs (AMD EPYC)."]}